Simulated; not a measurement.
{"formula": "Cs2OsP2", "space_group": "Ibam", "property": "orbital make-up of the electronic states", "method": {"name": "r²SCAN+rVV10, with Löwdin's projections of the states", "program": "our DFT code", "known_error": "In our tests on 61 crystals, our DFT code and VASP agreed within 0.05 eV on a centre and 1 point on a share nine times in ten, but another choice of orbitals often changes a share by 10 to 60% of itself, and typically moves a centre by 0.1 eV, or by 0.3 for an early metal's d and 0.7 for a metal's p."}, "notes": ["Our DFT code projects the states on free atoms' orbitals, made orthogonal by Löwdin's method, and our own script averages over energy, so counts and shares are approximate.", "A shell's centre is the mean energy of the middle 80% of its filled states, over all its element's atoms, and its marks are the means around their 10% and 90% points. Its count includes its share of the bonds, so a formally empty shell has one too.", "Energies are from the Fermi level, and states are counted down to −12 eV, or −17 for Cs 5p and P 3p. A shell may have gaps between its marks, so its centre is a mean and needn't be a level. Weight in a distant band can pull a mark far out, and the centre too.", "Densities of states are of both spins, and are converged to about 5%, except beside narrow peaks and in dips. Those at the Fermi level are averaged over about 0.1 eV, so beside a steep edge they take in its tail.", "The empty d shell of Cs isn't projected on, though those of Ca, Sr and Ba are. So the other atoms' figures take in part of that weight, and can read up to about a fifth higher than they would beside one of those three.", "The rest of the states lies in shells that aren't named, such as most elements' outer s, or in no orbital, as between the atoms. Most metals' empty p shells aren't projected on, so their neighbours' counts and shares take in part of that weight.", "These states are calculated without spin–orbit coupling, which would split Cs 5p and Os 5d."], "structure": {"cell": {"a": 7.746, "b": 13.919, "c": 5.934}, "sites": [["Cs", "8j", 0.1524, 0.3456, 0], ["Os", "4a", 0, 0, 0.25], ["P", "8j", 0.1592, 0.087, 0]], "relaxed_in": "r²SCAN+rVV10", "starting_structure": "a guess, made by putting other elements into another crystal's structure, and relaxing or resizing it with learned potentials"}, "values": {"filled_shells": {"Cs 5p": {"electrons_per_atom": 5.9, "centre_eV": -10.44, "lower_mark_eV": -11.2, "upper_mark_eV": -10.0}, "Os 5d": {"electrons_per_atom": 7.1, "centre_eV": -3.8, "lower_mark_eV": -7.0, "upper_mark_eV": -1.3}, "P 3p": {"electrons_per_atom": 3.9, "centre_eV": -3.6, "lower_mark_eV": -5.8, "upper_mark_eV": -1.0}}, "states_at_the_fermi_level_per_eV_per_atom": 0.57, "mean_states_per_eV_per_atom_in_ranges_from_the_fermi_level": {"−1.5 to 0 eV": 0.27, "−0.3 to 0 eV": 0.6, "0 to 0.3 eV": 0.63, "0 to 1.5 eV": 0.66}, "shares_at_the_fermi_level_percent": {"P 3p": 46, "Os 5d": 35, "the rest": 20}, "states_at_the_fermi_level_per_eV_per_atom_of_its_element": {"Os 5d": 0.98, "P 3p": 0.65}}, "ground_state": {"method": "r²SCAN+rVV10", "program": "our DFT code", "energy_above_hull_meV_per_atom": 64, "magnetic_order": "none"}, "notes_on_the_results": {"notes": ["Within 1.5 eV of the Fermi level the density of states, per eV and atom and averaged over about 0.1 eV, is highest (1.00) at +1.40 eV. Unaveraged, it is under 0.002, as in a gap or a very light band, from about −1.97 to −1.42 eV."]}, "run_times": {"this_property": ["Our DFT code, r²SCAN+rVV10 single point with density of states (10 atoms, 7×7×7 k-mesh, 12×12×12 k-mesh for the density of states): 36 s on 16 vCPUs (AMD EPYC)."]}}